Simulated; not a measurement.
{"series": "Ag clusters on a free monolayer of MoS₂, with one top S in 16 missing", "what_changes": "the number of atoms", "about": "These values are gathered from the members' own records, and the series may have further members that aren't given here. A pair of members is compared in the methods that have both. The methods disagree on it if two put it in opposite orders, each by more than any stated margin, and it's otherwise too close to tell if one is within that margin. Signs are counted likewise. A percentage is null where the mean size is within the margin. Agreement between methods doesn't show that they're right.", "quantities": [{"quantity": "binding of the last atom, against a lone adatom, in eV", "methods_and_checks": ["Slab DFT in our DFT code, on the lowest flat and heaped clusters that a search with learned potentials and DFT found. Each semilocal method relaxed those, and any hybrid's or VASP's values are single points. A positive binding is a gain. One that breaks or much stretches a bond of the slab counts as reacted, and is used only where no other was found, or where most clusters react. A cluster is heaped if an atom sits on top of others, or stands over 1.2 Å above one and clearly further from the slab, so an upright one counts. Any other is called flat, and can be tilted, puckered or even three-dimensional. Either may be a saddle. This method missed our own marks against measurements. In r²SCAN+rVV10, dimers' binding on metals had a median error of 47% (0.09 eV; always guessing the measured median gives 34%), too strong in 6 of 14, with the right sign in 10 of 11 changes over 0.1 eV. Lone atoms' binding, nearly all on metals, had a median error of 26% (0.53 eV; always guessing the measured median gives 15%), too strong in 21 of 26, with the right sign in 48 of 62 changes over 0.1 eV. Whether the flat cluster of six is the lower gave the observed wetting in 50 of 59 pairs, and wrongly said 'wets' in 9 and 'does not wet' in 0, while guessing that metals alone are wetted gets 50. No nitride, silica or passivated face was among these. The search can miss a form's lowest cluster, and the slab, its mesh or a sheet's cell can be too small. A search of twice the effort from another seed, on 25 random pairs whose surface mostly stays intact, ended over 0.1 eV lower for 8 of 129 structures and as much higher for 1 (by at most 1.2 eV, or 11% of that one's binding against free atoms). It found 6 forms that the first hadn't, and missed 3. With a denser mesh (and a metal one layer thicker) or a wider sheet, the binding per atom of 12 clusters of four against free atoms moved by at most 0.09 eV (2%). Heaped less flat moved by at most 0.11 eV (10% of its mean size), but for one case whose new search missed the lowest heap, by 2.0 eV."], "members": [{"member": "2 atoms", "note": "The lone adatom sits in the cell's one vacancy, so a binding against lone adatoms or smaller clusters sets one cluster on one vacancy against parts that each have their own. It's far weaker than the binding of an atom that arrives over the perfect sheet, and a negative value doesn't mean that the atoms repel. Its flat form's atoms differ in height by 1.5 Å, so that form isn't a level layer. Its own record lists doubts.", "r²SCAN+rVV10": -1.4, "PBEsol": -1.37, "rev-vdW-DF2": -1.15, "HSE06+D3(BJ)": -1.69}, {"member": "3 atoms", "note": "The lone adatom sits in the cell's one vacancy, so a binding against lone adatoms or smaller clusters sets one cluster on one vacancy against parts that each have their own. It's far weaker than the binding of an atom that arrives over the perfect sheet, and a negative value doesn't mean that the atoms repel. Its flat form's atoms differ in height by 1.8 Å, so that form isn't a level layer. Its own record lists doubts.", "r²SCAN+rVV10": -0.04, "PBEsol": 0.06, "rev-vdW-DF2": 0.12}, {"member": "4 atoms", "note": "The lone adatom sits in the cell's one vacancy, so a binding against lone adatoms or smaller clusters sets one cluster on one vacancy against parts that each have their own. It's far weaker than the binding of an atom that arrives over the perfect sheet, and a negative value doesn't mean that the atoms repel. Its flat form's atoms differ in height by 1.9 Å, so that form isn't a level layer. Its own record lists doubts.", "r²SCAN+rVV10": -0.5, "PBEsol": -0.54, "rev-vdW-DF2": -0.66}, {"member": "5 atoms", "note": "The lone adatom sits in the cell's one vacancy, so a binding against lone adatoms or smaller clusters sets one cluster on one vacancy against parts that each have their own. It's far weaker than the binding of an atom that arrives over the perfect sheet, and a negative value doesn't mean that the atoms repel. Its flat form's atoms differ in height by 1.9 Å, so that form isn't a level layer. Its own record lists doubts.", "r²SCAN+rVV10": -0.78, "PBEsol": -0.62, "rev-vdW-DF2": -0.49}, {"member": "6 atoms", "note": "The lone adatom sits in the cell's one vacancy, so a binding against lone adatoms or smaller clusters sets one cluster on one vacancy against parts that each have their own. It's far weaker than the binding of an atom that arrives over the perfect sheet, and a negative value doesn't mean that the atoms repel. Its own record lists doubts.", "r²SCAN+rVV10": -0.28, "PBEsol": -0.35, "rev-vdW-DF2": -0.31}], "agreement": {"margin": 0.05, "all methods": {"on_each_member's_sign": {"agree": 4, "disagree": 0, "too_close_to_tell": 1}, "on_each_pair's_order": {"agree": 9, "disagree": 1}}, "PBEsol against r²SCAN+rVV10": {"on_each_member's_sign": {"agree": 4, "disagree": 0, "too_close_to_tell": 1}, "on_each_pair's_order": {"agree": 10, "disagree": 0}, "mean_difference": 0.036, "mean_absolute_difference_as_percent_of_the_mean_size": 13.3, "mean_absolute_difference_in_changes_between_members_as_percent_of_their_mean_size": 18.6}, "rev-vdW-DF2 against r²SCAN+rVV10": {"on_each_member's_sign": {"agree": 4, "disagree": 0, "too_close_to_tell": 1}, "on_each_pair's_order": {"agree": 9, "disagree": 1}, "mean_difference": 0.102, "mean_absolute_difference_as_percent_of_the_mean_size": 29.7, "mean_absolute_difference_in_changes_between_members_as_percent_of_their_mean_size": 36.6}}}, {"quantity": "energy per atom over the bulk metal, in eV", "methods_and_checks": ["Slab DFT in our DFT code, on the lowest flat and heaped clusters that a search with learned potentials and DFT found. Each semilocal method relaxed those, and any hybrid's or VASP's values are single points. A positive binding is a gain. One that breaks or much stretches a bond of the slab counts as reacted, and is used only where no other was found, or where most clusters react. A cluster is heaped if an atom sits on top of others, or stands over 1.2 Å above one and clearly further from the slab, so an upright one counts. Any other is called flat, and can be tilted, puckered or even three-dimensional. Either may be a saddle. This method missed our own marks against measurements. In r²SCAN+rVV10, dimers' binding on metals had a median error of 47% (0.09 eV; always guessing the measured median gives 34%), too strong in 6 of 14, with the right sign in 10 of 11 changes over 0.1 eV. Lone atoms' binding, nearly all on metals, had a median error of 26% (0.53 eV; always guessing the measured median gives 15%), too strong in 21 of 26, with the right sign in 48 of 62 changes over 0.1 eV. Whether the flat cluster of six is the lower gave the observed wetting in 50 of 59 pairs, and wrongly said 'wets' in 9 and 'does not wet' in 0, while guessing that metals alone are wetted gets 50. No nitride, silica or passivated face was among these. The search can miss a form's lowest cluster, and the slab, its mesh or a sheet's cell can be too small. A search of twice the effort from another seed, on 25 random pairs whose surface mostly stays intact, ended over 0.1 eV lower for 8 of 129 structures and as much higher for 1 (by at most 1.2 eV, or 11% of that one's binding against free atoms). It found 6 forms that the first hadn't, and missed 3. With a denser mesh (and a metal one layer thicker) or a wider sheet, the binding per atom of 12 clusters of four against free atoms moved by at most 0.09 eV (2%). Heaped less flat moved by at most 0.11 eV (10% of its mean size), but for one case whose new search missed the lowest heap, by 2.0 eV."], "members": [{"member": "2 atoms", "note": "Its flat form's atoms differ in height by 1.5 Å, so that form isn't a level layer. Its own record lists doubts.", "r²SCAN+rVV10": 1.2, "PBEsol": 1.2, "rev-vdW-DF2": 1.06}, {"member": "3 atoms", "note": "Its flat form's atoms differ in height by 1.8 Å, so that form isn't a level layer. Its own record lists doubts.", "r²SCAN+rVV10": 0.98, "PBEsol": 0.95, "rev-vdW-DF2": 0.83}, {"member": "4 atoms", "note": "Its flat form's atoms differ in height by 1.9 Å, so that form isn't a level layer. Its own record lists doubts.", "r²SCAN+rVV10": 0.99, "PBEsol": 0.98, "rev-vdW-DF2": 0.91}, {"member": "5 atoms", "note": "Its flat form's atoms differ in height by 1.9 Å, so that form isn't a level layer. Its own record lists doubts.", "r²SCAN+rVV10": 1.05, "PBEsol": 1.01, "rev-vdW-DF2": 0.93}, {"member": "6 atoms", "note": "Its own record lists doubts.", "r²SCAN+rVV10": 1.01, "PBEsol": 0.99, "rev-vdW-DF2": 0.91}], "agreement": {"margin": 0.04, "all methods": {"on_each_member's_sign": {"agree": 5, "disagree": 0}, "on_each_pair's_order": {"agree": 5, "disagree": 0, "too_close_to_tell": 5}}, "PBEsol against r²SCAN+rVV10": {"on_each_member's_sign": {"agree": 5, "disagree": 0}, "on_each_pair's_order": {"agree": 5, "disagree": 0, "too_close_to_tell": 5}, "mean_difference": -0.02, "mean_absolute_difference_as_percent_of_the_mean_size": 1.9, "mean_absolute_difference_in_changes_between_members_as_percent_of_their_mean_size": 20.0}, "rev-vdW-DF2 against r²SCAN+rVV10": {"on_each_member's_sign": {"agree": 5, "disagree": 0}, "on_each_pair's_order": {"agree": 5, "disagree": 0, "too_close_to_tell": 5}, "mean_difference": -0.118, "mean_absolute_difference_as_percent_of_the_mean_size": 11.3, "mean_absolute_difference_in_changes_between_members_as_percent_of_their_mean_size": 36.0}}}, {"quantity": "heaped less flat, for the whole cluster (positive if flat is lower), in eV", "methods_and_checks": ["Slab DFT in our DFT code, on the lowest flat and heaped clusters that a search with learned potentials and DFT found. Each semilocal method relaxed those, and any hybrid's or VASP's values are single points. A positive binding is a gain. One that breaks or much stretches a bond of the slab counts as reacted, and is used only where no other was found, or where most clusters react. A cluster is heaped if an atom sits on top of others, or stands over 1.2 Å above one and clearly further from the slab, so an upright one counts. Any other is called flat, and can be tilted, puckered or even three-dimensional. Either may be a saddle. This method missed our own marks against measurements. In r²SCAN+rVV10, dimers' binding on metals had a median error of 47% (0.09 eV; always guessing the measured median gives 34%), too strong in 6 of 14, with the right sign in 10 of 11 changes over 0.1 eV. Lone atoms' binding, nearly all on metals, had a median error of 26% (0.53 eV; always guessing the measured median gives 15%), too strong in 21 of 26, with the right sign in 48 of 62 changes over 0.1 eV. Whether the flat cluster of six is the lower gave the observed wetting in 50 of 59 pairs, and wrongly said 'wets' in 9 and 'does not wet' in 0, while guessing that metals alone are wetted gets 50. No nitride, silica or passivated face was among these. The search can miss a form's lowest cluster, and the slab, its mesh or a sheet's cell can be too small. A search of twice the effort from another seed, on 25 random pairs whose surface mostly stays intact, ended over 0.1 eV lower for 8 of 129 structures and as much higher for 1 (by at most 1.2 eV, or 11% of that one's binding against free atoms). It found 6 forms that the first hadn't, and missed 3. With a denser mesh (and a metal one layer thicker) or a wider sheet, the binding per atom of 12 clusters of four against free atoms moved by at most 0.09 eV (2%). Heaped less flat moved by at most 0.11 eV (10% of its mean size), but for one case whose new search missed the lowest heap, by 2.0 eV."], "members": [{"member": "3 atoms", "note": "Its flat form's atoms differ in height by 1.8 Å, so that form isn't a level layer. Its own record lists doubts.", "r²SCAN+rVV10": -0.05, "PBEsol": -0.06, "rev-vdW-DF2": -0.1}, {"member": "4 atoms", "note": "Its flat form's atoms differ in height by 1.9 Å, so that form isn't a level layer. Its own record lists doubts.", "r²SCAN+rVV10": -0.48, "PBEsol": -0.37, "rev-vdW-DF2": -0.23, "HSE06+D3(BJ)": -0.52}, {"member": "5 atoms", "note": "Its flat form's atoms differ in height by 1.9 Å, so that form isn't a level layer. Its own record lists doubts.", "r²SCAN+rVV10": -0.48, "PBEsol": -0.55, "rev-vdW-DF2": -0.51}], "agreement": {"margin": 0.05, "all methods": {"on_each_member's_sign": {"agree": 2, "disagree": 0, "too_close_to_tell": 1}, "on_each_pair's_order": {"agree": 2, "disagree": 0, "too_close_to_tell": 1}}, "PBEsol against r²SCAN+rVV10": {"on_each_member's_sign": {"agree": 2, "disagree": 0, "too_close_to_tell": 1}, "on_each_pair's_order": {"agree": 2, "disagree": 0, "too_close_to_tell": 1}, "mean_difference": 0.01, "mean_absolute_difference_as_percent_of_the_mean_size": 18.8, "mean_absolute_difference_in_changes_between_members_as_percent_of_their_mean_size": 41.9}, "rev-vdW-DF2 against r²SCAN+rVV10": {"on_each_member's_sign": {"agree": 2, "disagree": 0, "too_close_to_tell": 1}, "on_each_pair's_order": {"agree": 2, "disagree": 0, "too_close_to_tell": 1}, "mean_difference": 0.0567, "mean_absolute_difference_as_percent_of_the_mean_size": 32.7, "mean_absolute_difference_in_changes_between_members_as_percent_of_their_mean_size": 69.8}}}]}